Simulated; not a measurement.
{"material": "P-3m1 AgBiS₂(0001) on I4/mmm OsAl₂(110)", "family": "junctions of semiconductors and insulators", "design": {"substrate": "OsAl2", "film": "AgBiS2", "fit": 1}, "method": "Our DFT code. r²SCAN+rVV10 with PAW at 480 eV and a dipole correction, on two stoichiometric slabs that meet at one interface, in vacuum. A metal's slab is about 12 Å thick, and another's about 18 to 22 Å, or less in the densest crystals. The learned potential PET-MAD, with D3, thins the strained film, relaxes each slab's far face, and searches the placings of a few stored endings. It moves a magnetic metal, and some other magnets, only as a whole, and those thin as a usual metal does. For up to three pairs of endings, DFT then relaxes up to 6 Å on each side of the interface, with the rest of the film rigid, and the same atoms of each slab alone. The values are those of the pair with the highest work of separation less the cost of its two cuts, which is the potential's less what the bare slabs gain in DFT. Band edges are the unstrained bulk crystals' in HSE06, plus spin–orbit shifts from r²SCAN in VASP where an element is as heavy as Cu (in a magnet, only with Se, Br, Te or I). They are lined up by the atoms' potentials in each slab's middle, and followed to the interface along any field there. Where a metal's carriers enter r²SCAN's own bands, they are read just behind the relaxed atoms. The crystals were relaxed once beforehand in VASP's r²SCAN+rVV10, and PET-MAD ranked their faces.", "check_against_measurements": {"summary": "The valence offsets were compared with published measurements on 103 pairs, whatever face was measured, and the conduction offsets on 40, many of them derived from measured gaps. They were 0.91 and 0.93 eV off (root mean square). Half of the valence offsets were within 0.38 eV, but 19 missed by over 1 eV, and the worst by 3.9 eV. Sorted afterwards, those with a face that is said to be made neutral by a partly filled plane, or with a warning of a field, did no better than predicting no change, and those with a gap of over 6 eV were about 1.2 eV off. The work and the dipole are unchecked. About a fifth of the library was added after this comparison: most of its magnets, ordered alloys and semimetals, every crystal of over 24 atoms, and those with Pr, Nd or a noble gas.", "properties": {"valence offset": {"bar": "missed, with a mean error in a change of 0.92 eV, against a bar of 0.35 and 1.76 for predicting no change", "least_change_taken_as_resolved": "0.95 eV"}, "conduction offset": {"bar": "missed, with a mean error in a change of 0.70 eV, against a bar of 0.35 and 1.42 for predicting no change", "least_change_taken_as_resolved": "0.95 eV"}}}, "known_limit": "Our DFT code often warns that a k-mesh, which is shifted off Γ, lacks the crystal's symmetry. For 107 bulk crystals with that warning, the HSE06 gaps were within 0.1 eV of VASP's. Its effect on the slabs is untested.", "no_result": "The band edges of bulk AgBiS₂ couldn't be calculated, so no DFT was run on the interface. The electrons did not reach self-consistency.", "run_times": ["r²SCAN+rVV10 potentials and edges of a bulk crystal in our DFT code, 2 runs (3 to 12 atoms): 3 to 5 s each on 16 vCPUs (AMD EPYC).", "HSE06 band edges of a bulk crystal in our DFT code, 2 runs (3 to 12 atoms): 5 to 21 s each on 16 vCPUs (AMD EPYC, Intel Xeon).", "structure search with the learned potential PET-MAD and D3 (186 atoms): 317 s on 16 vCPUs (AMD EPYC)."]}